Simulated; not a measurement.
{"series": "Core-level shifts of Si in zinc-blende GaSb", "what_changes": "its site, its partner and the charge", "about": "These values are gathered from the members' own records, and the series may have further members that aren't given here. A pair of members is compared in the methods that have both. The methods disagree on it if two put it in opposite orders, each by more than any stated margin, and it's otherwise too close to tell if one is within that margin. Signs are counted likewise. A percentage is null where the mean size is within the margin. Agreement between methods doesn't show that they're right.", "quantities": [{"quantity": "its Si 2p shift, against the line of Si_Sb(-1) in the same crystal, in eV", "methods_and_checks": ["Each is a ΔSCF shift in VASP, with a whole core hole, on r²SCAN's structure in a cell of 216 sites, and is positive for a higher binding energy. A small v is a vacancy. This method missed its lab check: r²SCAN's shifts of hosts' atoms were a mean 56% off those measured for the same bonds at surfaces, at interfaces and in films, mostly too large at charged defects and too small at neutral ones, and its shifts of guests were 89% off. That of Si–H in silicon had the wrong sign, and no metal's line was checked. In our tests on a few gas molecules, the frozen core of this PAW file for Si made Si 2p shifts about 10% larger than all-electron ΔSCF's in PySCF with bonds to F or Cl, and about 20% with bonds to O. With one k-point, atoms that should be alike beside a deep defect in silicon can differ in their places and shifts, and the most shifted of them is the one given. This host's narrow gap probably gives it the same error."], "members": [{"member": "Si_Sb–H_i(0)", "note": "The Si has 1 H at 1.56 Å and 3 Ga at 2.43 Å.", "r²SCAN": 0.77, "HSE06": 0.8, "PBEsol": 0.66}, {"member": "Si_Sb–Te_Sb(0)", "note": "The Si has 4 Ga at 2.43 to 2.44 Å.", "r²SCAN": 0.23, "PBEsol": 0.22}, {"member": "Si_Sb–v_Sb(+2)", "note": "The Si has 4 Ga at 2.39 to 2.46 Å.", "r²SCAN": 0.64, "HSE06": 0.65, "PBEsol": 0.6}, {"member": "Si_Sb–v_Sb(0)", "note": "The Si has 4 Ga at 2.39 to 2.45 Å.", "r²SCAN": 0.29, "HSE06": 0.3, "PBEsol": 0.26}], "agreement": {"margin": 0.1, "all methods": {"on_each_member's_sign": {"agree": 4, "disagree": 0}, "on_each_pair's_order": {"agree": 4, "disagree": 0, "too_close_to_tell": 2}}, "PBEsol against r²SCAN": {"on_each_member's_sign": {"agree": 4, "disagree": 0}, "on_each_pair's_order": {"agree": 4, "disagree": 0, "too_close_to_tell": 2}, "mean_difference": -0.0475, "mean_absolute_difference_as_percent_of_the_mean_size": 9.8, "mean_absolute_difference_in_changes_between_members_as_percent_of_their_mean_size": 15.7}, "HSE06 against r²SCAN": {"on_each_member's_sign": {"agree": 3, "disagree": 0}, "on_each_pair's_order": {"agree": 3, "disagree": 0}, "mean_difference": 0.0167, "mean_absolute_difference_as_percent_of_the_mean_size": 2.9, "mean_absolute_difference_in_changes_between_members_as_percent_of_their_mean_size": 4.2}}}]}